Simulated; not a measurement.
{"step": "cyclo[CCHCH2CHCHCHCHCH]* → cyclo[CCCH2CHCHCHCHCH]* + H*", "face": "θ-CuAl₂(101)", "method": "r²SCAN+rVV10 single points in two plane-wave PAW programs, our DFT code and VASP 6.6.1 (at 600 eV, mostly on its GW or hard potentials, with real-space projectors and from a rough start in RPBE), on a saddle and the minima on its two sides, as rev-vdW-DF2 made them from a learned potential's path. They share the slab of 72 atoms, the k-mesh and the smearing. Both values are without spin, so that they can be compared. rev-vdW-DF2 found no moment at the saddle, though r²SCAN may have a lower, magnetic state. The minima needn't be the lowest states of the reactants and products, and a star marks what is adsorbed. This tests the programs, and says nothing of the functional's own error.", "bonded": {"before": "C to 1 Al and 1 Cu; C to 1 Al; C to 1 Cu", "top": "C to 1 Al and 1 Cu (×2); C to 1 Al; H to 1 Al", "after": "C to 1 Al and 1 Cu (×2); C to 1 Al; H to 1 Al and 1 Cu"}, "top_above_the_minimum_before_it_eV": {"our DFT code": 1.121, "VASP": 1.115, "difference": "0.006 eV, 0.5% of their mean size"}, "top_above_the_minimum_after_it_eV": {"our DFT code": 0.567, "VASP": 0.558, "difference": "0.009 eV, 1.6% of their mean size"}, "run_times": ["r²SCAN+rVV10 single point on a slab in our DFT code, with a search for lower electronic states, 3 runs (88 atoms): 117 to 256 s each on 16 vCPUs (AMD EPYC, Intel Xeon)."]}